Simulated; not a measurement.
{"series": "Wet etching by OH⁻, with 1 further water molecule: Si–SiH₃, with H or SiH₃ on the centre", "what_changes": "the number of SiH₃ groups on the centre", "about": "These values are gathered from the members' own records, and the series may have further members that aren't given here. A pair of members is compared in the methods that have both. The methods disagree on it if two put it in opposite orders, each by more than any stated margin, and it's otherwise too close to tell if one is within that margin. Signs are counted likewise. A percentage is null where the mean size is within the margin. Agreement between methods doesn't show that they're right.", "quantities": [{"quantity": "the free-energy barrier at 25 °C, in kJ/mol, as the largest rise from the separate reactants, their complex or an intermediate", "methods_and_checks": ["Each cluster is a free molecule, whose name gives the bond that breaks after a dash, or as atoms 1 and 2 of its SMILES, and one step's rate isn't a film's etch rate. The functionals' values are def2-TZVPD single points by PySCF 2.15.1, in SMD water unless another continuum is named, on B3LYP-D4's structures, which a learned potential proposed, and with B3LYP-D4's vibrations. Any CCSD(T) is Psi4 1.11's DLPNO, with MP2's correction to the basis limit and ωB97M-V's solvation. The separate reactants are the cluster alone, and the etchant with its waters, each at 1 mol/L but for water, which is pure. Every method's barrier is along the path whose top is the lowest found by ωB97M-V, though it may start from a minimum beside that path, and every method's highest free energy is on that same path, which needn't be the lowest by the other methods. These calculations missed their check against measurements. ωB97M-V's barriers are 13 kJ/mol (17%) off on average for molecules in water, and order 49 of 53 clearly different pairs rightly, but its differences are about as far off as the measured ones are large. Against films' etch rates it's 27 kJ/mol (30%) off for Si, Ge and their compounds, and 44 (54%) too low for metals' oxides. It orders only 24 of 35 clear pairs of films rightly, and wrongly makes nitride faster than silica in dilute HF, and Ge slower than Si in H₂O₂.", "The continuum alone hydrates a small ion too weakly, so with few waters the separate reactants lie too high, by tens of kJ/mol where there are none, and the levels above them are too low. The barrier can still be much higher, with so little water to carry a proton or hydrate the group that leaves.", "Water's own path also runs in such a bath, so a barrier above water's doesn't mean that this etchant slows the step."], "members": [{"member": "SiH₃–SiH₃", "note": "Associative.", "ωB97M-V": 35.1, "PBE0-D3(BJ)": 37.8, "r²SCAN-D4": 34.1, "LC-ωPBE-D3(BJ)": 40.0, "CCSD(T)": 39.9, "ωB97M-V in C-PCM": 30.5}, {"member": "SiH₂(SiH₃)–SiH₃", "note": "Associative. Its record lists a doubt.", "ωB97M-V": 32.7, "PBE0-D3(BJ)": 37.2, "r²SCAN-D4": 32.4, "LC-ωPBE-D3(BJ)": 38.7, "CCSD(T)": 38.5, "ωB97M-V in C-PCM": 31.0}, {"member": "SiH(SiH₃)₂–SiH₃", "note": "Associative.", "ωB97M-V": 32.1, "PBE0-D3(BJ)": 38.6, "r²SCAN-D4": 33.8, "LC-ωPBE-D3(BJ)": 40.9, "CCSD(T)": 39.9, "ωB97M-V in C-PCM": 32.6}], "agreement": {"margin": 4.0, "all methods": {"on_each_member's_sign": {"agree": 3, "disagree": 0}, "on_each_pair's_order": {"agree": 0, "disagree": 0, "too_close_to_tell": 3}}, "PBE0-D3(BJ) against ωB97M-V": {"on_each_member's_sign": {"agree": 3, "disagree": 0}, "on_each_pair's_order": {"agree": 0, "disagree": 0, "too_close_to_tell": 3}, "mean_difference": 4.57, "mean_absolute_difference_as_percent_of_the_mean_size": 13.7, "mean_absolute_difference_in_changes_between_members_as_percent_of_their_mean_size": null}, "r²SCAN-D4 against ωB97M-V": {"on_each_member's_sign": {"agree": 3, "disagree": 0}, "on_each_pair's_order": {"agree": 0, "disagree": 0, "too_close_to_tell": 3}, "mean_difference": 0.133, "mean_absolute_difference_as_percent_of_the_mean_size": 3.0, "mean_absolute_difference_in_changes_between_members_as_percent_of_their_mean_size": null}, "LC-ωPBE-D3(BJ) against ωB97M-V": {"on_each_member's_sign": {"agree": 3, "disagree": 0}, "on_each_pair's_order": {"agree": 0, "disagree": 0, "too_close_to_tell": 3}, "mean_difference": 6.57, "mean_absolute_difference_as_percent_of_the_mean_size": 19.7, "mean_absolute_difference_in_changes_between_members_as_percent_of_their_mean_size": null}, "CCSD(T) against ωB97M-V": {"on_each_member's_sign": {"agree": 3, "disagree": 0}, "on_each_pair's_order": {"agree": 0, "disagree": 0, "too_close_to_tell": 3}, "mean_difference": 6.13, "mean_absolute_difference_as_percent_of_the_mean_size": 18.4, "mean_absolute_difference_in_changes_between_members_as_percent_of_their_mean_size": null}, "ωB97M-V in C-PCM against ωB97M-V": {"on_each_member's_sign": {"agree": 3, "disagree": 0}, "on_each_pair's_order": {"agree": 0, "disagree": 0, "too_close_to_tell": 3}, "mean_difference": -1.93, "mean_absolute_difference_as_percent_of_the_mean_size": 6.8, "mean_absolute_difference_in_changes_between_members_as_percent_of_their_mean_size": null}}}, {"quantity": "the path's highest free energy above the separate reactants at 25 °C, in kJ/mol", "methods_and_checks": ["Each cluster is a free molecule, whose name gives the bond that breaks after a dash, or as atoms 1 and 2 of its SMILES, and one step's rate isn't a film's etch rate. The functionals' values are def2-TZVPD single points by PySCF 2.15.1, in SMD water unless another continuum is named, on B3LYP-D4's structures, which a learned potential proposed, and with B3LYP-D4's vibrations. Any CCSD(T) is Psi4 1.11's DLPNO, with MP2's correction to the basis limit and ωB97M-V's solvation. The separate reactants are the cluster alone, and the etchant with its waters, each at 1 mol/L but for water, which is pure. Every method's barrier is along the path whose top is the lowest found by ωB97M-V, though it may start from a minimum beside that path, and every method's highest free energy is on that same path, which needn't be the lowest by the other methods. These calculations missed their check against measurements. ωB97M-V's barriers are 13 kJ/mol (17%) off on average for molecules in water, and order 49 of 53 clearly different pairs rightly, but its differences are about as far off as the measured ones are large. Against films' etch rates it's 27 kJ/mol (30%) off for Si, Ge and their compounds, and 44 (54%) too low for metals' oxides. It orders only 24 of 35 clear pairs of films rightly, and wrongly makes nitride faster than silica in dilute HF, and Ge slower than Si in H₂O₂.", "The continuum alone hydrates a small ion too weakly, so with few waters the separate reactants lie too high, by tens of kJ/mol where there are none, and the levels above them are too low. The barrier can still be much higher, with so little water to carry a proton or hydrate the group that leaves.", "Water's own path also runs in such a bath, so a barrier above water's doesn't mean that this etchant slows the step."], "members": [{"member": "SiH₃–SiH₃", "ωB97M-V": 35.1, "PBE0-D3(BJ)": 37.8, "r²SCAN-D4": 34.1, "LC-ωPBE-D3(BJ)": 40.0, "CCSD(T)": 39.9, "ωB97M-V in C-PCM": 30.5}, {"member": "SiH₂(SiH₃)–SiH₃", "ωB97M-V": 32.7, "PBE0-D3(BJ)": 37.2, "r²SCAN-D4": 32.4, "LC-ωPBE-D3(BJ)": 38.7, "CCSD(T)": 38.5, "ωB97M-V in C-PCM": 31.0}, {"member": "SiH(SiH₃)₂–SiH₃", "ωB97M-V": 32.1, "PBE0-D3(BJ)": 38.6, "r²SCAN-D4": 33.8, "LC-ωPBE-D3(BJ)": 40.9, "CCSD(T)": 39.9, "ωB97M-V in C-PCM": 32.6}], "agreement": {"margin": 4.0, "all methods": {"on_each_member's_sign": {"agree": 3, "disagree": 0}, "on_each_pair's_order": {"agree": 0, "disagree": 0, "too_close_to_tell": 3}}, "PBE0-D3(BJ) against ωB97M-V": {"on_each_member's_sign": {"agree": 3, "disagree": 0}, "on_each_pair's_order": {"agree": 0, "disagree": 0, "too_close_to_tell": 3}, "mean_difference": 4.57, "mean_absolute_difference_as_percent_of_the_mean_size": 13.7, "mean_absolute_difference_in_changes_between_members_as_percent_of_their_mean_size": null}, "r²SCAN-D4 against ωB97M-V": {"on_each_member's_sign": {"agree": 3, "disagree": 0}, "on_each_pair's_order": {"agree": 0, "disagree": 0, "too_close_to_tell": 3}, "mean_difference": 0.133, "mean_absolute_difference_as_percent_of_the_mean_size": 3.0, "mean_absolute_difference_in_changes_between_members_as_percent_of_their_mean_size": null}, "LC-ωPBE-D3(BJ) against ωB97M-V": {"on_each_member's_sign": {"agree": 3, "disagree": 0}, "on_each_pair's_order": {"agree": 0, "disagree": 0, "too_close_to_tell": 3}, "mean_difference": 6.57, "mean_absolute_difference_as_percent_of_the_mean_size": 19.7, "mean_absolute_difference_in_changes_between_members_as_percent_of_their_mean_size": null}, "CCSD(T) against ωB97M-V": {"on_each_member's_sign": {"agree": 3, "disagree": 0}, "on_each_pair's_order": {"agree": 0, "disagree": 0, "too_close_to_tell": 3}, "mean_difference": 6.13, "mean_absolute_difference_as_percent_of_the_mean_size": 18.4, "mean_absolute_difference_in_changes_between_members_as_percent_of_their_mean_size": null}, "ωB97M-V in C-PCM against ωB97M-V": {"on_each_member's_sign": {"agree": 3, "disagree": 0}, "on_each_pair's_order": {"agree": 0, "disagree": 0, "too_close_to_tell": 3}, "mean_difference": -1.93, "mean_absolute_difference_as_percent_of_the_mean_size": 6.8, "mean_absolute_difference_in_changes_between_members_as_percent_of_their_mean_size": null}}}]}